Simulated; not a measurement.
{"formula": "VRuB", "space_group": "P-62m", "property": "Bader charges", "method": {"name": "r²SCAN, with Bader's analysis of the density", "program": "our DFT code", "known_error": "In our tests on over 100 crystals, our DFT code's and VASP's mean charges of an element differed by 0.01 e in the median, and by about 0.3 e at most, in perchlorates, where our DFT code's match a calculation with all the electrons."}, "notes": ["Sites are numbered by element in the order of the structure's list, and are given only where an element's atoms differ by 0.05 e or more.", "A Bader charge is not an oxidation state: in a salt it's usually smaller, and in an alloy it also counts how the atoms share the space.", "Our own script averages the atoms' charges, and gives any maximum of the density on a bond between two like atoms of a non-metal or metalloid to those atoms.", "Electrons between the atoms, as in an electride, count as an atom's unless the density has a maximum there."], "caution": "The crystal's structure or ground state is in some doubt; see the notes after the results.", "structure": {"cell": {"a": 6.191, "c": 2.912}, "sites": [["V", "3f", 0.4077, 0, 0], ["Ru", "3g", 0.7423, 0, 0.5], ["B", "1a", 0, 0, 0], ["B", "2d", "1/3", "2/3", 0.5]], "relaxed_in": "r²SCAN", "starting_structure": "a guess, made by putting other elements into a known structure and scaling its cell"}, "values": {"mean_charges_e": {"V": 1.27, "Ru": -0.54, "B": -0.73}, "charges_of_unlike_sites_e": {"B1": -0.32, "B2": -0.93}, "mean_basin_volumes_Å3": {"V": 8.7, "Ru": 14.5, "B": 9.1}}, "ground_state": {"method": "r²SCAN", "program": "our DFT code", "energy_above_hull_meV_per_atom": 94, "magnetic_order": "ferromagnetic", "kind_of_order_is_decided_in_this_method": false}, "notes_on_the_results": {"notes": ["The remaining notes are on the crystal's structure and ground state.", "The magnetic order is undecided, since the lowest states are too close to rank with confidence. DFT often gives a metal weak moments that the real one lacks, so this one's may not be real."]}, "run_times": {"this_property": ["Our DFT code, r²SCAN single point with Bader charges (9 atoms, 1,088 k-points, spin-polarised): 85 s on 4 vCPUs (AMD EPYC)."]}}